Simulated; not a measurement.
{"material": "I-42d ZnSnSb₂(110) on P4₂/mnm MgF₂(100)", "family": "junctions of semiconductors and insulators", "design": {"substrate": "MgF2", "film": "ZnSnSb2", "fit": 1}, "method": "One abrupt interface between two stoichiometric slabs in vacuum, at 0 K, with the film strained to the substrate. Indices are on the axes of each space group's standard setting. Each crystal was relaxed beforehand in r²SCAN+rVV10 in VASP. The learned potential PET-MAD ranked its faces and endings, and with D3 chose the arrangement, and but for magnetic metals and some other magnets set the film's thinning and inner displacements and each slab's far face, which DFT holds as they are. r²SCAN+rVV10 in our DFT code (PAW, 480 eV, dipole correction) relaxed up to 6 Å on each side of the interface, and the same atoms of each slab alone, for up to three pairs of endings. The values are those of the pair with the highest work of separation less the cost of its two cuts, which is the potential's less what the bare slabs gain in DFT. Band edges are those of the unstrained bulk crystals in HSE06, plus any spin–orbit shift from r²SCAN in VASP, lined up by the atoms' potentials in each slab's middle, and followed to the interface along any field there.", "check_against_measurements": {"summary": "The valence offsets were compared with published measurements on 103 pairs, whatever face was measured, and the conduction offsets on 40, many of them derived from measured gaps. They were 0.91 and 0.93 eV off (root mean square). Half of the valence offsets were within 0.38 eV, but 19 missed by over 1 eV, and the worst by 3.9 eV. Sorted afterwards, those with a face that is said to be made neutral by a partly filled plane, or with a warning of a field, did no better than predicting no change, and those with a gap of over 6 eV were about 1.2 eV off. The work and the dipole are unchecked. About a fifth of the library was added after this comparison: most of its magnets, ordered alloys and semimetals, every crystal of over 24 atoms, and those with Pr, Nd or a noble gas.", "properties": {"valence offset": {"bar": "missed, with a mean error in a change of 0.92 eV, against a bar of 0.35 and 1.76 for predicting no change", "least_change_taken_as_resolved": "0.95 eV"}, "conduction offset": {"bar": "missed, with a mean error in a change of 0.70 eV, against a bar of 0.35 and 1.42 for predicting no change", "least_change_taken_as_resolved": "0.95 eV"}}}, "known_limit": "Our DFT code often warns that a k-mesh, which is shifted off Γ, lacks the crystal's symmetry. For 107 bulk crystals with that warning, the HSE06 gaps were within 0.1 eV of VASP's. Its effect on the slabs is untested.", "warnings": ["Nothing tests how far the two crystals would react in time, or whether this interface could be grown. Other faces, endings or oxygen contents can give very different values."], "caution": "Some of these results are doubtful; see the notes after them.", "substrate": {"formula": "MgF2", "space_group": "P4_2/mnm", "lattice_lengths_A": [4.586, 4.586, 3.027], "face": "(100)", "cells_in_the_ending": 1, "outer_planes_before_relaxing": "F, Mg at 0.9 Å, F at 1.8 Å, F at 2.3 Å", "on_the_relaxed_bare_face": "each element's outermost atom lies at a depth of 0.0 Å for F and 1.0 Å for Mg", "hse06_gap_eV": 9.63, "r2scan_rvv10_gap_without_spin_orbit_coupling_eV": 8.14, "spin_orbit_coupling_included": false, "bare_ionisation_energy_eV": 11.62, "bare_electron_affinity_eV": 1.99}, "film": {"formula": "ZnSnSb2", "space_group": "I-42d", "lattice_lengths_A": [6.287, 6.287, 12.616], "face": "(110)", "cells_in_the_ending": 1, "outer_planes_before_relaxing": "ZnSnSb₂, ZnSnSb₂ at 2.3 Å", "on_the_relaxed_bare_face": "each element's outermost atom lies at a depth of 0.0 Å for Sb, 0.8 Å for Sn and 0.8 Å for Zn", "note": "The lattice lengths are the unstrained crystal's, and the bare levels the strained film's.", "hse06_gap_eV": 0.36, "r2scan_rvv10_gap_without_spin_orbit_coupling_eV": 0.23, "spin_orbit_coupling_included": true, "bare_ionisation_energy_eV": 4.6, "bare_electron_affinity_eV": 4.24}, "fit": "1 cell of ZnSnSb₂(110) on 4 of MgF₂(100), with [1-1-1] along [01-2], in 55.5 Å² and 136 atoms; the film is strained by +3.2% and −4.0% in the plane and +1.1% along its normal", "values": {"valence_offset_eV": 6.68, "conduction_offset_eV": -2.58, "work_of_separation_J_per_m2": 0.35, "shortest_distance_across_A": 2.37, "interface_dipole_eV": -0.33, "alignment": "straddling (type I), with the lower conduction edge in ZnSnSb₂ and the higher valence edge in ZnSnSb₂"}, "standard_errors": {}, "definitions": {"valence_offset_eV": "The film's valence edge less the substrate's.", "conduction_offset_eV": "The film's conduction edge less the substrate's.", "work_of_separation_J_per_m2": "The energy to part the interface into two relaxed slabs, with the film still strained.", "shortest_distance_across_A": "The shortest distance between an atom of the substrate and one of the film.", "interface_dipole_eV": "How far joining raises the film's levels against the substrate's, from where a common vacuum level puts them."}, "search": ["the learned potential PET-MAD, with D3's dispersion, relaxed 32 placings, and has a work of separation of 0.34 J/m² for this one", "MgF₂ ends, before relaxing and in one cell of its face, in F, Mg at 0.9 Å, F at 1.8 Å, F at 2.3 Å", "ZnSnSb₂ ends, before relaxing and in one cell of its face, in ZnSnSb₂, ZnSnSb₂ at 2.3 Å"], "other_endings": [], "bonding": "shortest distance across 2.37 Å (Zn–F, the film's atom first); contacts within 1.17 times their covalent radii and 0.7 Å of both atoms' shortest: Sb–Mg 3.6 per nm² at 3.11–3.15 Å", "structure": {"cell_A": [[6.053, 4.586, 0.0], [-6.053, 4.586, 0.0], [0.0, 0.0, 53.76]], "symbols": "F Mg F F Mg F F Mg F F Mg F F Mg F F Mg F F Mg F F Mg F F Mg F F Mg F F Mg F F Mg F F Mg F F Mg F F Mg F F Mg F F Mg F F Mg F F Mg F F Mg F F Mg F F Mg F F Mg F F Mg F F Mg F F Mg F F Mg F F Mg F F Mg F F Mg F F Mg F F Mg F Sb Zn Sn Sb Sb Zn Sn Sb Sb Zn Sn Sb Sb Zn Sn Sb Sb Zn Sn Sb Sb Zn Sn Sb Sb Zn Sn Sb Sb Zn Sn Sb Sb Zn Sn Sb Sb Zn Sn Sb", "substrate_atoms": 96, "positions_from_the_learned_potential_A": [[-3.03, 6.22, 6.6], [-1.51, 6.82, 7.58], [3.03, 3.31, 8.43], [-1.51, 5.54, 9.04], [-3.03, 4.59, 9.92], [4.54, 3.66, 10.81], [-3.03, 5.96, 11.33], [-1.51, 6.88, 12.23], [3.03, 3.2, 13.14], [-1.51, 5.49, 13.62], [-3.03, 4.59, 14.52], [4.54, 3.68, 15.43], [-3.03, 5.97, 15.91], [-1.51, 6.88, 16.82], [3.03, 3.2, 17.72], [-1.51, 5.49, 18.21], [-3.03, 4.59, 19.11], [4.54, 3.67, 20.02], [-3.02, 5.95, 20.55], [-1.52, 6.9, 21.42], [3.0, 3.26, 22.33], [-1.51, 5.6, 22.9], [-3.01, 4.57, 23.77], [4.59, 3.71, 24.57], [-0.0, 1.64, 6.6], [1.51, 2.24, 7.58], [-0.0, 3.31, 8.43], [-4.54, 5.54, 9.04], [-0.0, 0.0, 9.92], [1.51, 3.66, 10.81], [0.0, 1.37, 11.33], [1.51, 2.29, 12.23], [-0.0, 3.2, 13.14], [-4.54, 5.49, 13.62], [0.0, 0.0, 14.52], [1.51, 3.68, 15.43], [-0.0, 1.39, 15.91], [1.51, 2.29, 16.82], [-0.0, 3.2, 17.72], [-4.54, 5.49, 18.21], [0.0, 0.0, 19.11], [1.52, 3.67, 20.02], [0.0, 1.36, 20.55], [1.52, 2.29, 21.41], [0.01, 3.24, 22.28], [-4.54, 5.59, 22.93], [-0.02, 9.12, 23.68], [1.43, 3.83, 24.77], [-0.0, 6.22, 6.6], [1.51, 6.82, 7.58], [-0.0, 7.89, 8.43], [1.51, 5.54, 9.04], [-0.0, 4.59, 9.92], [-4.54, 3.66, 10.81], [0.0, 5.96, 11.33], [1.51, 6.88, 12.23], [0.0, 7.78, 13.14], [1.51, 5.49, 13.62], [0.0, 4.59, 14.52], [-4.54, 3.68, 15.43], [0.0, 5.97, 15.91], [1.51, 6.88, 16.82], [0.0, 7.78, 17.72], [1.51, 5.49, 18.21], [0.0, 4.59, 19.11], [-4.53, 3.66, 20.02], [-0.0, 5.93, 20.56], [1.52, 6.87, 21.41], [0.03, 7.82, 22.27], [1.51, 5.58, 22.96], [-0.03, 4.54, 23.68], [-4.6, 3.94, 24.78], [3.03, 6.22, 6.6], [-1.51, 2.24, 7.58], [-3.03, 3.31, 8.43], [4.54, 5.54, 9.04], [3.03, 4.59, 9.92], [-1.51, 3.66, 10.81], [3.03, 5.96, 11.33], [-1.51, 2.29, 12.23], [-3.03, 3.2, 13.14], [4.54, 5.49, 13.62], [3.03, 4.59, 14.52], [-1.51, 3.68, 15.43], [3.03, 5.97, 15.91], [-1.51, 2.29, 16.82], [-3.03, 3.2, 17.72], [4.54, 5.49, 18.21], [3.03, 4.59, 19.11], [-1.52, 3.67, 20.02], [3.03, 5.94, 20.56], [-1.52, 2.3, 21.41], [-3.04, 3.24, 22.34], [4.56, 5.6, 22.9], [3.06, 4.58, 23.8], [-1.48, 3.81, 24.66], [0.28, 3.7, 47.11], [-0.94, 1.39, 46.37], [-0.98, 6.13, 46.41], [0.36, 8.42, 47.16], [3.1, 6.2, 44.72], [-4.54, 3.77, 44.77], [1.64, 3.78, 44.63], [-2.98, 5.92, 44.48], [0.1, 8.24, 42.51], [-1.41, 6.06, 42.38], [-1.4, 1.48, 42.38], [0.09, 3.89, 42.27], [-2.94, 6.18, 40.25], [1.62, 3.77, 40.13], [-4.43, 3.77, 40.13], [3.12, 5.94, 40.02], [0.09, 3.65, 38.0], [-1.41, 1.48, 37.89], [-1.4, 6.06, 37.89], [0.09, 8.47, 37.77], [3.12, 6.18, 35.75], [-4.43, 3.77, 35.64], [1.63, 3.77, 35.64], [-2.94, 5.94, 35.53], [0.09, 8.24, 33.51], [-1.41, 6.06, 33.39], [-1.4, 1.48, 33.39], [0.09, 3.89, 33.28], [-2.94, 6.19, 31.29], [1.63, 3.78, 31.16], [-4.42, 3.78, 31.15], [3.13, 5.96, 31.01], [0.04, 3.63, 29.08], [-1.49, 1.46, 28.77], [-1.37, 6.07, 28.96], [0.07, 8.49, 28.82], [3.37, 6.19, 26.45], [-4.09, 3.73, 27.03], [2.0, 3.89, 27.12], [-2.81, 6.03, 26.59]], "relaxed_positions_A": [[-3.03, 6.22, 6.6], [-1.51, 6.82, 7.58], [3.03, 3.31, 8.43], [-1.51, 5.54, 9.04], [-3.03, 4.59, 9.92], [4.54, 3.66, 10.81], [-3.03, 5.96, 11.33], [-1.51, 6.88, 12.23], [3.03, 3.2, 13.14], [-1.51, 5.49, 13.62], [-3.03, 4.59, 14.52], [4.54, 3.68, 15.43], [-3.03, 5.97, 15.91], [-1.51, 6.88, 16.82], [3.03, 3.2, 17.72], [-1.51, 5.49, 18.21], [-3.03, 4.59, 19.11], [4.54, 3.67, 20.0], [-3.02, 5.96, 20.54], [-1.52, 6.91, 21.44], [3.0, 3.28, 22.3], [-1.52, 5.59, 22.89], [-3.02, 4.56, 23.79], [4.58, 3.68, 24.54], [-0.0, 1.64, 6.6], [1.51, 2.24, 7.58], [-0.0, 3.31, 8.43], [-4.54, 5.54, 9.04], [-0.0, 0.0, 9.92], [1.51, 3.66, 10.81], [0.0, 1.37, 11.33], [1.51, 2.29, 12.23], [0.0, 3.2, 13.14], [-4.54, 5.49, 13.62], [0.0, 0.0, 14.52], [1.51, 3.68, 15.43], [0.0, 1.39, 15.91], [1.51, 2.29, 16.82], [0.0, 3.2, 17.72], [-4.54, 5.49, 18.21], [0.0, 0.0, 19.11], [1.52, 3.66, 20.0], [0.0, 1.36, 20.54], [1.52, 2.3, 21.43], [0.01, 3.26, 22.26], [-4.54, 5.6, 22.93], [-0.02, 9.12, 23.7], [1.44, 3.82, 24.74], [-0.0, 6.22, 6.6], [1.51, 6.82, 7.58], [-0.0, 7.89, 8.43], [1.51, 5.54, 9.04], [-0.0, 4.59, 9.92], [-4.54, 3.66, 10.81], [0.0, 5.96, 11.33], [1.51, 6.88, 12.23], [0.0, 7.78, 13.14], [1.51, 5.49, 13.62], [0.0, 4.59, 14.52], [-4.54, 3.68, 15.43], [0.0, 5.97, 15.91], [1.51, 6.88, 16.82], [0.0, 7.78, 17.72], [1.51, 5.49, 18.21], [0.0, 4.59, 19.11], [-4.53, 3.66, 20.0], [-0.0, 5.94, 20.55], [1.52, 6.87, 21.43], [0.03, 7.84, 22.25], [1.51, 5.59, 22.94], [-0.02, 4.55, 23.69], [-4.59, 3.88, 24.73], [3.03, 6.22, 6.6], [-1.51, 2.24, 7.58], [-3.03, 3.31, 8.43], [4.54, 5.54, 9.04], [3.03, 4.59, 9.92], [-1.51, 3.66, 10.81], [3.03, 5.96, 11.33], [-1.51, 2.29, 12.23], [-3.03, 3.2, 13.14], [4.54, 5.49, 13.62], [3.03, 4.59, 14.52], [-1.51, 3.68, 15.43], [3.03, 5.97, 15.91], [-1.51, 2.29, 16.82], [-3.03, 3.2, 17.72], [4.54, 5.49, 18.21], [3.03, 4.59, 19.11], [-1.52, 3.66, 20.0], [3.03, 5.95, 20.54], [-1.52, 2.31, 21.43], [-3.04, 3.26, 22.31], [4.56, 5.6, 22.9], [3.06, 4.58, 23.81], [-1.47, 3.77, 24.62], [0.26, 3.67, 47.1], [-0.96, 1.37, 46.36], [-1.0, 6.11, 46.4], [0.34, 8.4, 47.15], [3.08, 6.18, 44.71], [-4.56, 3.74, 44.76], [1.62, 3.75, 44.63], [-3.0, 5.9, 44.47], [0.08, 8.21, 42.5], [-1.43, 6.04, 42.37], [-1.42, 1.45, 42.37], [0.07, 3.86, 42.26], [-2.96, 6.15, 40.24], [1.6, 3.74, 40.13], [-4.45, 3.74, 40.12], [3.1, 5.92, 40.01], [0.07, 3.63, 37.99], [-1.43, 1.45, 37.88], [-1.42, 6.04, 37.88], [0.07, 8.45, 37.76], [3.1, 6.15, 35.74], [-4.45, 3.74, 35.63], [1.61, 3.74, 35.63], [-2.95, 5.92, 35.52], [0.07, 8.21, 33.5], [-1.43, 6.04, 33.38], [-1.42, 1.45, 33.38], [0.07, 3.86, 33.27], [-2.96, 6.15, 31.27], [1.63, 3.76, 31.16], [-4.46, 3.75, 31.14], [3.11, 5.94, 31.0], [0.02, 3.57, 29.06], [-1.5, 1.41, 28.8], [-1.37, 6.02, 28.97], [0.06, 8.44, 28.8], [3.36, 6.17, 26.47], [-4.09, 3.7, 27.04], [1.98, 3.85, 27.11], [-2.81, 6.0, 26.59]], "largest_force_eV_per_A": 0.068}, "notes_on_the_results": {"warnings": ["r²SCAN all but closes ZnSnSb₂'s gap, so its edges are less sure."]}, "run_times": ["structure search with the learned potential PET-MAD and D3 (136 atoms): 196 s on 16 vCPUs (Intel Xeon).", "r²SCAN+rVV10 potentials and edges of a bulk crystal in our DFT code, 2 runs (6 to 8 atoms): 3 to 10 s each on 16 vCPUs (AMD EPYC).", "HSE06 band edges of a bulk crystal in our DFT code, 2 runs (6 to 8 atoms): 5 to 34 s each on 16 vCPUs (Intel Xeon).", "r²SCAN+rVV10 relaxation of a slab in our DFT code, 3 runs (40 to 136 atoms): 52 to 268 s each on 16 vCPUs (Intel Xeon).", "r²SCAN+rVV10 single point of a slab in our DFT code, 3 runs (40 to 136 atoms): 54 to 213 s each on 16 vCPUs (Intel Xeon)."]}